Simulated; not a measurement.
{"material": "amorphous Si₈₈Al₁₂ oxide", "family": "silicate, aluminate and oxynitride glasses", "design": {"Al": 12, "Mg": 0, "Sr": 0, "La": 0, "Y": 0, "Sc": 0, "Ta": 0, "Ti": 0, "nitrogen": 0}, "nominal_atomic_percent": {"Si": 29.93, "Al": 4.08, "O": 65.99}, "method": "One small cell of this glass, which a learned potential quenched from the melt. r²SCAN in the DFT code relaxed the atoms without spin, in a cell whose volume the potential had set, and HSE06 was run on the result. A gap lies between a cell's highest filled and lowest empty levels at Γ, so tail and defect states count. The formation energy is from the elements' crystals and O₂ and N₂ molecules, with no correction. The quench is many orders of magnitude faster than any real melt's, and the glass has no hydrogen or pores, so a deposited film may be denser or lighter. This composition may crystallise or unmix when it is really melted.", "check_against_measurements": "None of these values has been checked against measurements.", "atoms_in_the_cell": {"Al": 2, "O": 53, "Si": 25}, "shows_crystalline_order": false, "formation_energy_ev_per_atom": -2.923, "r2scan_gap_ev": 5.746, "hse06_gap_ev": 6.855, "relaxation": {"converged": true, "steps": 7, "energy_change_ev": -0.069, "largest_force_left_ev_per_angstrom": 0.032}, "structure_from_the_learned_potential": {"cubic_cell_side_angstrom": 10.653, "positions_angstrom": {"Al": [[10.094, 1.263, 5.778], [6.637, 3.486, 2.618]], "O": [[0.245, 3.352, 3.659], [5.076, 8.59, 10.146], [0.983, 10.032, 9.588], [7.628, 4.38, 1.494], [5.406, 4.219, 3.627], [7.026, 1.145, 10.557], [3.349, 10.64, 10.54], [1.068, 4.639, 9.669], [9.978, 5.233, 0.707], [0.42, 5.333, 6.288], [2.093, 1.556, 3.603], [1.883, 2.043, 9.535], [1.357, 9.66, 4.57], [2.841, 0.241, 7.968], [1.119, 1.26, 5.915], [9.63, 0.988, 3.727], [10.303, 7.448, 4.931], [1.633, 7.465, 3.208], [4.987, 4.028, 1.249], [3.514, 0.297, 5.346], [0.342, 7.292, 10.006], [4.377, 6.973, 8.293], [3.32, 8.506, 1.455], [8.08, 9.452, 4.264], [5.441, 10.225, 1.423], [2.788, 3.816, 2.577], [6.752, 3.175, 6.064], [8.097, 10.453, 1.834], [6.028, 3.388, 9.529], [2.276, 3.903, 7.548], [1.758, 8.088, 8.013], [7.472, 1.735, 8.1], [1.907, 6.191, 0.975], [7.111, 7.483, 8.911], [2.342, 4.034, 5.033], [10.206, 9.132, 2.848], [6.458, 1.792, 2.395], [9.056, 6.734, 7.221], [3.987, 8.933, 6.792], [2.824, 6.342, 6.39], [7.502, 8.848, 6.831], [8.61, 3.289, 9.925], [5.133, 1.003, 7.196], [3.909, 6.199, 2.582], [9.606, 8.785, 8.564], [8.202, 3.202, 3.793], [8.624, 5.209, 5.3], [9.474, 10.424, 6.273], [3.579, 4.107, 9.762], [9.586, 2.668, 1.549], [9.354, 2.764, 6.055], [7.096, 0.622, 5.687], [5.54, 5.909, 10.254]], "Si": [[5.559, 7.261, 9.372], [8.021, 9.961, 5.809], [1.982, 4.928, 6.333], [7.302, 2.384, 9.56], [5.048, 4.379, 10.314], [0.659, 5.847, 0.005], [3.939, 10.584, 6.853], [8.956, 3.97, 0.717], [6.71, 0.584, 1.401], [1.882, 3.172, 3.746], [0.548, 8.398, 3.934], [4.277, 9.491, 0.575], [3.202, 7.607, 7.366], [2.235, 0.439, 9.433], [0.519, 8.568, 9.011], [4.218, 4.604, 2.609], [2.192, 3.607, 9.131], [2.01, 0.485, 4.837], [9.792, 6.207, 5.891], [9.605, 2.563, 3.136], [2.692, 7.121, 2.038], [8.98, 10.143, 3.123], [8.192, 3.654, 5.43], [8.329, 7.974, 7.941], [6.55, 1.685, 6.773]]}}, "structure_relaxed_by_dft": {"cubic_cell_side_angstrom": 10.653, "positions_angstrom": {"Al": [[10.112, 1.266, 5.839], [6.593, 3.501, 2.594]], "O": [[0.256, 3.334, 3.668], [5.115, 8.606, 10.126], [0.999, 10.023, 9.595], [7.584, 4.381, 1.463], [5.375, 4.224, 3.637], [7.01, 1.145, 10.564], [3.375, 10.63, 10.513], [1.062, 4.621, 9.689], [9.948, 5.238, 0.7], [0.419, 5.311, 6.27], [2.129, 1.551, 3.584], [1.896, 2.034, 9.537], [1.344, 9.677, 4.59], [2.832, 0.24, 7.948], [1.138, 1.308, 5.897], [9.607, 0.99, 3.717], [10.31, 7.444, 4.921], [1.643, 7.504, 3.201], [4.973, 4.033, 1.268], [3.518, 0.314, 5.339], [0.36, 7.279, 10.002], [4.351, 6.973, 8.308], [3.323, 8.481, 1.397], [8.086, 9.45, 4.267], [5.433, 10.226, 1.436], [2.767, 3.833, 2.583], [6.746, 3.168, 6.064], [8.077, 10.44, 1.826], [6.035, 3.393, 9.563], [2.265, 3.902, 7.556], [1.749, 8.091, 8.001], [7.46, 1.747, 8.109], [1.878, 6.168, 1.008], [7.11, 7.454, 8.879], [2.366, 4.02, 5.041], [10.205, 9.144, 2.843], [6.453, 1.799, 2.396], [9.096, 6.751, 7.224], [3.983, 8.927, 6.78], [2.814, 6.34, 6.386], [7.527, 8.859, 6.836], [8.617, 3.281, 9.926], [5.16, 0.953, 7.183], [3.899, 6.204, 2.59], [9.6, 8.792, 8.587], [8.199, 3.229, 3.79], [8.614, 5.209, 5.323], [9.533, 10.391, 6.262], [3.583, 4.112, 9.762], [9.558, 2.689, 1.562], [9.334, 2.753, 6.068], [7.165, 0.639, 5.7], [5.529, 5.923, 10.264]], "Si": [[5.558, 7.26, 9.358], [8.066, 9.959, 5.804], [1.986, 4.92, 6.332], [7.301, 2.386, 9.577], [5.045, 4.388, 10.337], [0.647, 5.835, 0.017], [3.938, 10.57, 6.838], [8.927, 3.972, 0.716], [6.701, 0.592, 1.406], [1.887, 3.161, 3.754], [0.544, 8.421, 3.932], [4.298, 9.485, 0.558], [3.194, 7.608, 7.36], [2.249, 0.429, 9.427], [0.521, 8.56, 9.015], [4.198, 4.611, 2.618], [2.194, 3.606, 9.141], [2.011, 0.497, 4.826], [9.797, 6.205, 5.884], [9.595, 2.562, 3.146], [2.69, 7.125, 2.031], [8.967, 10.145, 3.111], [8.182, 3.649, 5.426], [8.336, 7.977, 7.941], [6.561, 1.675, 6.771]]}}, "run_times": ["a learned potential's quench at 7 K/ps in LAMMPS, 4 melts to a run, 4 runs (400 atoms): 4,075 to 4,500 s each on 4 vCPUs (AMD EPYC).", "a learned potential's quench of 6 small cells in LAMMPS (82 atoms): 289 s on 4 vCPUs (AMD EPYC).", "r²SCAN relaxation, 6 runs (80 to 82 atoms): 19 to 47 s each on 16 vCPUs (AMD EPYC, Intel Xeon).", "r²SCAN single point, 6 runs (80 to 82 atoms): 10 to 11 s each on 16 vCPUs (AMD EPYC, Intel Xeon).", "HSE06 single point, 6 runs (80 to 82 atoms): 18 to 24 s each on 16 vCPUs (AMD EPYC)."]}